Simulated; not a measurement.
{"material": "Fm-3m PbTe(111) on P6₃mc ZnS(0001)A [4H polytype]", "family": "junctions of semiconductors and insulators", "design": {"substrate": "ZnS P6_3mc", "film": "PbTe", "fit": 1}, "method": "One abrupt interface between two stoichiometric slabs in vacuum, at 0 K, with the film strained to the substrate. Indices are on the axes of each space group's standard setting. Each crystal was relaxed beforehand in r²SCAN+rVV10 in VASP. The learned potential PET-MAD ranked its faces and endings, and with D3 chose the arrangement, and but for magnetic metals and some other magnets set the film's thinning and inner displacements and each slab's far face, which DFT holds as they are. r²SCAN+rVV10 in our DFT code (PAW, 480 eV, dipole correction) relaxed up to 6 Å on each side of the interface, and the same atoms of each slab alone, for up to three pairs of endings. The values are those of the pair with the highest work of separation less the cost of its two cuts, which is the potential's less what the bare slabs gain in DFT. Band edges are those of the unstrained bulk crystals in HSE06, plus any spin–orbit shift, lined up by the atoms' potentials in each slab's middle, and followed to the interface along any field there. The spin–orbit shifts of PbTe are HSE06's own, on that build. They're how far the whole zone's edges move, against the mean potential, when the coupling is turned on. The spin–orbit shifts of ZnS are from r²SCAN in VASP.", "check_against_measurements": {"summary": "The valence offsets were compared with published measurements on 103 pairs, whatever face was measured, and the conduction offsets on 40, many of them derived from measured gaps. They were 0.91 and 0.93 eV off (root mean square). Half of the valence offsets were within 0.38 eV, but 19 missed by over 1 eV, and the worst by 3.9 eV. Sorted afterwards, those with a face that is said to be made neutral by a partly filled plane, or with a warning of a field, did no better than predicting no change, and those with a gap of over 6 eV were about 1.2 eV off. The work and the dipole are unchecked. About a fifth of the library was added after this comparison: most of its magnets, ordered alloys and semimetals, every crystal of over 24 atoms, and those with Pr, Nd or a noble gas.", "properties": {"valence offset": {"bar": "missed, with a mean error in a change of 0.92 eV, against a bar of 0.35 and 1.76 for predicting no change", "least_change_taken_as_resolved": "0.95 eV"}, "conduction offset": {"bar": "missed, with a mean error in a change of 0.70 eV, against a bar of 0.35 and 1.42 for predicting no change", "least_change_taken_as_resolved": "0.95 eV"}}}, "known_limit": "Our DFT code often warns that a k-mesh, which is shifted off Γ, lacks the crystal's symmetry. For 107 bulk crystals with that warning, the HSE06 gaps were within 0.1 eV of VASP's. Its effect on the slabs is untested.", "warnings": ["Nothing tests how far the two crystals would react in time, or whether this interface could be grown. Other faces, endings or oxygen contents can give very different values."], "caution": "Some of these results are doubtful; see the notes after them.", "substrate": {"formula": "ZnS", "space_group": "P6_3mc", "lattice_lengths_A": [3.796, 3.796, 12.425], "face": "(0001)A", "cells_in_the_ending": 4, "outer_planes_before_relaxing": "S, Zn₄ at 2.3 Å", "on_the_relaxed_bare_face": "each element's outermost atom lies at a depth of 0.0 Å for S and 1.5 Å for Zn", "hse06_gap_eV": 3.44, "r2scan_rvv10_gap_without_spin_orbit_coupling_eV": 2.73, "spin_orbit_coupling_included": true, "bare_ionisation_energy_eV": 6.92, "bare_electron_affinity_eV": 3.48}, "film": {"formula": "PbTe", "space_group": "Fm-3m", "lattice_lengths_A": [6.508, 6.508, 6.508], "face": "(111)", "cells_in_the_ending": 2, "outer_planes_before_relaxing": "Pb, Te₂ at 1.9 Å", "on_the_relaxed_bare_face": "each element's outermost atom lies at a depth of 0.0 Å for Pb and 1.4 Å for Te", "note": "The lattice lengths are the unstrained crystal's, and the bare levels the strained film's.", "hse06_gap_eV": 0.2, "r2scan_rvv10_gap_without_spin_orbit_coupling_eV": 1.03, "spin_orbit_coupling_included": true, "bare_ionisation_energy_eV": 4.14, "bare_electron_affinity_eV": 3.94}, "fit": "6 cells of PbTe(111) on 8 of ZnS(0001)A, with [1-21] along [11-20], in 99.8 Å² and 200 atoms; the film is strained by −4.8% and −4.8% in the plane and +5.9% along its normal", "values": {"valence_offset_eV": 2.05, "conduction_offset_eV": -1.19, "work_of_separation_J_per_m2": 0.35, "shortest_distance_across_A": 2.62, "interface_dipole_eV": -0.73, "alignment": "straddling (type I), with the lower conduction edge in PbTe and the higher valence edge in PbTe"}, "standard_errors": {}, "definitions": {"valence_offset_eV": "The film's valence edge less the substrate's.", "conduction_offset_eV": "The film's conduction edge less the substrate's.", "work_of_separation_J_per_m2": "The energy to part the interface into two relaxed slabs, with the film still strained.", "shortest_distance_across_A": "The shortest distance between an atom of the substrate and one of the film.", "interface_dipole_eV": "How far joining raises the film's levels against the substrate's, from where a common vacuum level puts them."}, "search": ["the learned potential PET-MAD, with D3's dispersion, relaxed 32 placings of 2 pairs of endings, and has a work of separation of 0.23 J/m² for this one", "ZnS(0001)A is made neutral by a partly filled outer plane, and ends, before relaxing and in 4 cells of its face, in S, Zn₄ at 2.3 Å", "PbTe(111) is made neutral by a partly filled outer plane, and ends, before relaxing and in 2 cells of its face, in Pb, Te₂ at 1.9 Å", "this ZnS is the 4H polytype, with four planes of anions to a repeat"], "other_endings": ["in the same DFT with ZnS ending in another arrangement of the same planes, which ranks 0.02 J/m² behind: valence offset +2.26 eV, conduction offset −0.98 eV, dipole −0.48 eV and work of separation 0.32 J/m², with a bare ionisation energy of 6.88 eV for ZnS and Te–Zn nearest across (its joined cell's furthest atom, of S, moved 2.41 Å; less sure, for a rearranged joined cell, a rearranged bare slab and the start of a reaction or of mixing)"], "bonding": "shortest distance across 2.62 Å (Te–Zn, the film's atom first); contacts within 1.17 times their covalent radii and 0.7 Å of both atoms' shortest: Te–Zn 1.0 per nm² at 2.62 Å, Pb–S 1.0 per nm² at 2.79 Å, Pb–Zn 2.0 per nm² at 2.86–2.94 Å", "structure": {"cell_A": [[7.592, 0.0, 0.0], [0.0, 13.149, 0.0], [0.0, 0.0, 64.0]], "symbols": "S S S Zn Zn Zn Zn S S S S Zn Zn Zn Zn S S S S Zn Zn Zn Zn S S S S Zn Zn Zn Zn S S S S Zn Zn Zn Zn S S S S Zn Zn Zn Zn S S S S Zn Zn Zn Zn S S S S Zn Zn Zn Zn S S S S Zn Zn Zn Zn S S S S Zn Zn Zn Zn S S S S Zn Zn Zn Zn S S S S Zn Zn Zn Zn S S S S Zn Zn Zn Zn S S S S Zn Zn Zn Zn S S S S Zn Zn Zn Zn S S S S Zn Zn Zn Zn S Pb Te Te Pb Pb Te Te Pb Pb Te Te Pb Pb Te Te Pb Pb Te Te Pb Pb Te Te Pb Pb Te Te Pb Pb Te Te Pb Pb Te Te Pb Pb Te Te Pb Pb Te Te Pb Pb Te Te Pb Pb Te Te Pb Pb Te Te Pb Pb Te Te Pb Pb Te Te Pb Pb Te Te Pb Pb Te Te Pb", "substrate_atoms": 128, "positions_from_the_learned_potential_A": [[0.03, 13.13, 7.56], [5.69, 3.34, 7.57], [7.55, 6.56, 7.57], [1.89, 5.92, 8.5], [4.18, 1.98, 8.5], [5.69, 5.49, 8.45], [7.21, 1.98, 8.49], [1.9, 5.48, 10.77], [3.79, 2.2, 10.77], [5.69, 5.48, 10.81], [0.0, 2.2, 10.77], [0.01, 13.15, 11.56], [5.69, 3.3, 11.56], [7.58, 6.57, 11.56], [1.9, 3.29, 11.54], [0.0, 0.0, 13.88], [5.69, 3.29, 13.88], [0.0, 6.57, 13.88], [1.9, 3.29, 13.88], [5.69, 1.1, 14.66], [3.8, 4.38, 14.66], [1.9, 1.1, 14.66], [0.0, 4.38, 14.66], [5.69, 1.1, 16.99], [3.8, 4.38, 16.99], [1.9, 1.1, 16.99], [0.0, 4.38, 16.99], [0.0, 0.0, 17.77], [5.69, 3.29, 17.77], [0.0, 6.57, 17.77], [1.9, 3.29, 17.77], [0.0, 0.0, 20.1], [5.69, 3.29, 20.1], [0.0, 6.57, 20.1], [1.9, 3.29, 20.1], [1.9, 5.48, 20.87], [3.8, 2.19, 20.87], [5.69, 5.48, 20.87], [0.0, 2.19, 20.87], [1.9, 5.48, 23.21], [3.8, 2.19, 23.21], [5.69, 5.48, 23.21], [0.0, 2.19, 23.21], [0.0, 0.0, 23.98], [5.69, 3.29, 23.98], [0.0, 6.57, 23.98], [1.9, 3.29, 23.98], [7.58, 13.14, 26.3], [5.68, 3.26, 26.33], [7.58, 6.62, 26.34], [1.88, 3.27, 26.33], [5.68, 1.05, 27.07], [3.77, 4.39, 27.02], [1.82, 1.09, 27.17], [7.58, 4.42, 27.0], [5.69, 1.02, 29.46], [3.73, 4.36, 29.39], [1.68, 1.08, 29.56], [7.53, 4.48, 29.34], [7.48, 12.84, 30.42], [5.67, 3.26, 29.57], [7.57, 6.6, 30.34], [1.75, 3.32, 30.27], [1.82, 3.7, 32.42], [3.83, 6.56, 7.56], [1.9, 9.91, 7.57], [3.76, 13.14, 7.57], [5.69, 12.5, 8.5], [0.38, 8.55, 8.5], [1.89, 12.06, 8.45], [3.41, 8.55, 8.49], [5.69, 12.05, 10.77], [7.59, 8.77, 10.77], [1.9, 12.06, 10.81], [3.8, 8.77, 10.77], [3.81, 6.57, 11.56], [1.9, 9.88, 11.56], [3.78, 13.15, 11.56], [5.69, 9.87, 11.54], [3.8, 6.57, 13.88], [1.9, 9.86, 13.88], [3.8, 13.15, 13.88], [5.69, 9.86, 13.88], [1.9, 7.67, 14.66], [0.0, 10.96, 14.66], [5.69, 7.67, 14.66], [3.8, 10.96, 14.66], [1.9, 7.67, 16.99], [0.0, 10.96, 16.99], [5.69, 7.67, 16.99], [3.8, 10.96, 16.99], [3.8, 6.57, 17.77], [1.9, 9.86, 17.77], [3.8, 13.15, 17.77], [5.69, 9.86, 17.77], [3.8, 6.57, 20.1], [1.9, 9.86, 20.1], [3.8, 13.15, 20.1], [5.69, 9.86, 20.1], [5.69, 12.05, 20.87], [0.0, 8.77, 20.87], [1.9, 12.05, 20.87], [3.8, 8.77, 20.87], [5.69, 12.05, 23.21], [0.0, 8.77, 23.21], [1.9, 12.05, 23.21], [3.8, 8.77, 23.21], [3.8, 6.57, 23.98], [1.9, 9.86, 23.98], [3.8, 13.15, 23.98], [5.69, 9.86, 23.98], [3.85, 6.6, 26.38], [1.97, 9.82, 26.29], [3.74, 13.14, 26.38], [5.69, 9.86, 26.32], [1.91, 7.66, 27.1], [0.05, 10.92, 26.92], [5.74, 7.73, 27.22], [3.82, 10.93, 27.14], [1.92, 7.62, 29.49], [0.18, 10.86, 29.18], [5.76, 7.88, 29.66], [3.84, 10.91, 29.54], [3.92, 6.59, 29.74], [1.91, 9.82, 30.24], [3.66, 0.01, 29.7], [5.91, 10.29, 30.48], [6.58, 11.69, 32.17], [5.39, 2.75, 56.44], [3.97, 4.94, 54.92], [0.3, 2.75, 54.85], [6.63, 4.94, 53.03], [2.81, 7.13, 52.66], [5.31, 2.75, 50.84], [1.51, 4.94, 50.84], [0.24, 2.75, 48.85], [4.04, 4.94, 48.85], [6.57, 4.94, 46.86], [2.78, 7.13, 46.86], [1.51, 4.94, 44.87], [5.31, 2.75, 44.87], [0.24, 2.75, 42.88], [4.04, 4.94, 42.88], [2.78, 2.75, 40.89], [6.57, 4.94, 40.89], [1.52, 4.97, 39.03], [5.25, 2.79, 38.96], [3.89, 5.22, 36.88], [0.23, 2.74, 36.93], [2.9, 2.71, 35.39], [6.47, 4.86, 35.04], [0.6, 5.93, 32.97], [5.39, 7.13, 56.44], [3.97, 9.32, 54.92], [0.3, 7.13, 54.85], [6.63, 9.33, 53.03], [2.81, 11.52, 52.66], [5.31, 7.13, 50.84], [1.51, 9.32, 50.84], [0.24, 7.13, 48.85], [4.04, 9.32, 48.85], [6.57, 9.32, 46.86], [2.78, 11.51, 46.86], [1.51, 9.32, 44.87], [5.31, 7.13, 44.87], [0.24, 7.13, 42.88], [4.04, 9.32, 42.88], [2.78, 7.13, 40.89], [6.57, 9.32, 40.89], [1.53, 9.31, 38.94], [5.36, 7.18, 38.92], [3.95, 9.41, 37.0], [0.25, 7.15, 36.72], [2.72, 7.22, 34.56], [6.47, 9.22, 34.88], [1.11, 9.89, 33.07], [5.39, 11.52, 56.44], [3.97, 0.56, 54.92], [0.3, 11.52, 54.85], [6.63, 0.56, 53.03], [2.81, 2.75, 52.66], [5.31, 11.51, 50.84], [1.51, 0.56, 50.84], [0.24, 11.51, 48.85], [4.04, 0.56, 48.85], [6.57, 0.56, 46.86], [2.78, 2.75, 46.86], [1.51, 0.56, 44.87], [5.31, 11.51, 44.87], [0.24, 11.51, 42.88], [4.04, 0.56, 42.88], [2.78, 11.51, 40.89], [6.57, 0.56, 40.89], [1.48, 0.51, 38.99], [5.35, 11.4, 38.97], [4.04, 0.6, 37.14], [0.2, 11.53, 36.71], [2.8, 11.58, 34.83], [6.51, 0.67, 35.08], [1.43, 1.04, 33.45]], "relaxed_positions_A": [[0.03, 13.13, 7.56], [5.69, 3.34, 7.57], [7.55, 6.56, 7.57], [1.89, 5.92, 8.5], [4.18, 1.98, 8.5], [5.69, 5.49, 8.45], [7.21, 1.98, 8.49], [1.9, 5.48, 10.77], [3.79, 2.2, 10.77], [5.69, 5.48, 10.81], [0.0, 2.2, 10.77], [0.01, 13.15, 11.56], [5.69, 3.3, 11.56], [7.58, 6.57, 11.56], [1.9, 3.29, 11.54], [0.0, 0.0, 13.88], [5.69, 3.29, 13.88], [0.0, 6.57, 13.88], [1.9, 3.29, 13.88], [5.69, 1.1, 14.66], [3.8, 4.38, 14.66], [1.9, 1.1, 14.66], [0.0, 4.38, 14.66], [5.69, 1.1, 16.99], [3.8, 4.38, 16.99], [1.9, 1.1, 16.99], [0.0, 4.38, 16.99], [0.0, 0.0, 17.77], [5.69, 3.29, 17.77], [0.0, 6.57, 17.77], [1.9, 3.29, 17.77], [0.0, 0.0, 20.1], [5.69, 3.29, 20.1], [0.0, 6.57, 20.1], [1.9, 3.29, 20.1], [1.9, 5.48, 20.87], [3.8, 2.19, 20.87], [5.69, 5.48, 20.87], [0.0, 2.19, 20.87], [1.9, 5.48, 23.21], [3.8, 2.19, 23.21], [5.69, 5.48, 23.21], [0.0, 2.19, 23.21], [0.0, 0.0, 23.98], [5.69, 3.29, 23.98], [0.0, 6.57, 23.98], [1.9, 3.29, 23.98], [7.57, 13.19, 26.28], [5.64, 3.31, 26.31], [7.53, 6.68, 26.3], [1.94, 3.31, 26.34], [5.7, 1.14, 27.12], [3.8, 4.39, 27.36], [1.83, 1.13, 27.16], [7.58, 4.44, 26.87], [5.71, 1.14, 29.47], [3.83, 4.32, 29.77], [1.71, 1.08, 29.53], [7.58, 4.56, 29.14], [7.39, 12.86, 30.35], [6.02, 3.31, 30.36], [7.46, 6.7, 29.91], [1.69, 3.36, 30.29], [0.14, 3.21, 32.04], [3.83, 6.56, 7.56], [1.9, 9.91, 7.57], [3.76, 13.14, 7.57], [5.69, 12.5, 8.5], [0.38, 8.55, 8.5], [1.89, 12.06, 8.45], [3.41, 8.55, 8.49], [5.69, 12.05, 10.77], [7.59, 8.77, 10.77], [1.9, 12.06, 10.81], [3.8, 8.77, 10.77], [3.81, 6.57, 11.56], [1.9, 9.88, 11.56], [3.78, 13.15, 11.56], [5.69, 9.87, 11.54], [3.8, 6.57, 13.88], [1.9, 9.86, 13.88], [3.8, 13.15, 13.88], [5.69, 9.86, 13.88], [1.9, 7.67, 14.66], [0.0, 10.96, 14.66], [5.69, 7.67, 14.66], [3.8, 10.96, 14.66], [1.9, 7.67, 16.99], [0.0, 10.96, 16.99], [5.69, 7.67, 16.99], [3.8, 10.96, 16.99], [3.8, 6.57, 17.77], [1.9, 9.86, 17.77], [3.8, 13.15, 17.77], [5.69, 9.86, 17.77], [3.8, 6.57, 20.1], [1.9, 9.86, 20.1], [3.8, 13.15, 20.1], [5.69, 9.86, 20.1], [5.69, 12.05, 20.87], [0.0, 8.77, 20.87], [1.9, 12.05, 20.87], [3.8, 8.77, 20.87], [5.69, 12.05, 23.21], [0.0, 8.77, 23.21], [1.9, 12.05, 23.21], [3.8, 8.77, 23.21], [3.8, 6.57, 23.98], [1.9, 9.86, 23.98], [3.8, 13.15, 23.98], [5.69, 9.86, 23.98], [3.81, 6.53, 26.38], [1.97, 9.84, 26.27], [3.77, 13.19, 26.35], [5.67, 9.86, 26.3], [1.91, 7.64, 27.08], [0.04, 10.94, 26.85], [5.62, 7.73, 27.27], [3.82, 10.99, 27.11], [1.91, 7.64, 29.42], [0.09, 10.9, 29.1], [5.52, 7.86, 29.67], [3.85, 10.99, 29.49], [3.67, 6.56, 30.65], [1.91, 9.85, 29.93], [3.72, 0.09, 29.74], [5.89, 10.15, 30.43], [6.58, 11.59, 32.09], [5.55, 2.71, 56.24], [4.13, 4.9, 54.72], [0.46, 2.71, 54.66], [6.79, 4.9, 52.83], [2.97, 7.09, 52.46], [5.47, 2.71, 50.65], [1.67, 4.9, 50.65], [0.41, 2.71, 48.66], [4.2, 4.9, 48.66], [6.73, 4.9, 46.67], [2.94, 7.09, 46.67], [1.67, 4.9, 44.68], [5.47, 2.71, 44.68], [0.41, 2.71, 42.69], [4.2, 4.9, 42.69], [2.94, 2.71, 40.7], [6.73, 4.9, 40.7], [1.64, 4.88, 38.87], [5.41, 2.78, 38.63], [4.05, 4.96, 36.91], [0.48, 2.66, 36.65], [3.02, 2.82, 34.8], [6.63, 4.92, 35.08], [0.17, 5.93, 32.64], [5.55, 7.09, 56.24], [4.13, 9.28, 54.72], [0.46, 7.09, 54.66], [6.79, 9.28, 52.83], [2.97, 11.47, 52.46], [5.47, 7.09, 50.65], [1.67, 9.28, 50.65], [0.41, 7.09, 48.66], [4.2, 9.28, 48.66], [6.73, 9.28, 46.67], [2.94, 11.47, 46.67], [1.67, 9.28, 44.68], [5.47, 7.09, 44.68], [0.41, 7.09, 42.69], [4.2, 9.28, 42.69], [2.94, 7.09, 40.7], [6.73, 9.28, 40.7], [1.71, 9.3, 38.8], [5.64, 7.12, 38.63], [4.13, 9.37, 36.86], [0.47, 7.09, 36.67], [2.99, 6.8, 33.16], [6.72, 9.03, 34.66], [1.27, 9.81, 32.8], [5.55, 11.48, 56.24], [4.13, 0.51, 54.72], [0.46, 11.47, 54.66], [6.79, 0.52, 52.83], [2.97, 2.71, 52.46], [5.47, 11.47, 50.65], [1.67, 0.51, 50.65], [0.41, 11.47, 48.66], [4.2, 0.51, 48.66], [6.73, 0.51, 46.67], [2.94, 2.71, 46.67], [1.67, 0.51, 44.68], [5.47, 11.47, 44.68], [0.41, 11.47, 42.69], [4.2, 0.51, 42.69], [2.94, 11.47, 40.7], [6.73, 0.51, 40.7], [1.61, 0.45, 38.77], [5.47, 11.41, 38.62], [4.07, 0.65, 36.76], [0.37, 11.44, 36.5], [3.01, 11.44, 34.58], [6.62, 0.55, 34.93], [1.45, 0.79, 33.27]], "largest_force_eV_per_A": 0.03}, "notes_on_the_results": {"warnings": ["ZnS's bare levels, and so the dipole, are those of its partly filled plane, and may be far from a real surface's. So may the line-up, where the crystals hardly bond.", "PbTe's bare levels, and so the dipole, are those of its partly filled plane, and may be far from a real surface's. So may the line-up, where the crystals hardly bond.", "Spin–orbit coupling may close or invert PbTe's gap, so its edges may be out by a few tenths of an eV.", "The joined cell has rearranged, moving an atom of S in ZnS by 2.0 Å and an atom of Pb in PbTe by 1.8 Å, and another search could end elsewhere.", "The crystals have begun to react or mix, and the values include that. These atoms have lost at least half of their shortest bonds to their own crystal, and are bonded to the other: 1 Te of PbTe (from Pb to Zn).", "Alone, the slab of ZnS has rearranged, moving an atom of S by 2.3 Å. Its bare levels are that slab's, and the work is measured against it.", "The comparison with measurements had no search of the whole zone, and took every spin–orbit shift from r²SCAN, so it doesn't test how the edges of PbTe are found here."]}, "run_times": ["structure search with the learned potential PET-MAD and D3 (200 atoms): 553 s on 16 vCPUs (AMD EPYC).", "r²SCAN+rVV10 potentials and edges of a bulk crystal in our DFT code, 2 runs (2 to 8 atoms): 7 to 8 s each on 16 vCPUs (AMD EPYC, Intel Xeon).", "HSE06 band edges of a bulk crystal in our DFT code, 2 runs (2 to 8 atoms): 7 to 20 s each on 16 vCPUs (AMD EPYC, Intel Xeon).", "r²SCAN+rVV10 relaxation of a slab in our DFT code, 5 runs (72 to 200 atoms): 71 to 1,247 s each on 16 vCPUs (AMD EPYC).", "r²SCAN+rVV10 single point of a slab in our DFT code, 2 runs (200 atoms): 195 to 196 s each on 60 vCPUs (Intel Xeon).", "r²SCAN+rVV10 single point of a slab in our DFT code, 3 runs (72 to 128 atoms): 81 to 144 s each on 16 vCPUs (AMD EPYC, Intel Xeon).", "HSE06 band edges of ZnS, at listed points and over the zone, in our DFT code (8 atoms): 13 s on 16 vCPUs (AMD EPYC).", "HSE06 band edges of PbTe, at listed points and over the zone, in our DFT code (2 atoms): 8 s on 16 vCPUs (AMD EPYC).", "HSE06 band edges of PbTe over the zone, without and with spin–orbit coupling, each started from r²SCAN, in our DFT code (2 atoms): 23 s on 16 vCPUs (Intel Xeon)."]}